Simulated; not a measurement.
{"title": "Diffusion of Mo through CsCl-type RuSi, as an interstitial", "series": ["Guests in CsCl-type RuSi, between the sites", "Mo in silicides, between the sites"], "method": "Plane-wave PAW DFT in our DFT code, in a neutral periodic cell of the ideal crystal, of fixed size, at 0 K, with no zero-point energy or spin–orbit coupling. The learned potential PET-OMat-S 1.0 proposed starting structures, and gives none of the values. r²SCAN relaxed them with quicker settings: a 2×2×2 k-mesh, a smearing of 0.2 eV, coarser grids, larger cores for a host's late metals, and plane waves that fade out around 390 eV. r²SCAN's energies are single points at those structures, on a 6×6×6 mesh (interpolated from a coarser one) with that cutoff at 450 eV and a search for lower electronic and magnetic states, and are extrapolated from a smearing of 0.1 eV to none. PBEsol, RPBE and optB86b-vdW gave single points on the coarse mesh, with spin only where r²SCAN has moments and with those structures stretched to each one's own lattice, and take r²SCAN's correction for the mesh.", "search": "The potential found 27 forms and tried 131 paths between them. r²SCAN then made 36 relaxations, screened the saddles that could matter by single points, and made 26 climbing-image elastic bands, from bent starts. No saddle's vibrations were calculated. The search lets the guest push out a host atom that stays near, but adds no other defect to the ideal crystal. This is diffusion through the perfect lattice, while in a real film grain boundaries are often much faster.", "definitions": "The migration barrier is the highest saddle of the lowest path found on which the guest can travel without end, over the defect's lowest form. The highest saddle over the guest's own element is the solution energy plus the barrier. The guest comes from body-centred cubic Mo. A relaxation volume is by how much the defect would swell a free crystal, and directions are on the conventional cell's three axes.", "known_errors": "Interstitials' barriers in compounds haven't been checked against measurements. In tests, a final mesh 1.6 times as dense moved 9 barriers by 0.01 eV on average (0.4% of their size, and 0.03 eV at most), and 21 vacancies' formation energies by 0.03 eV on average (1.4% of their size, and 0.13 eV at most). Cells of twice the size moved 14 barriers by 0.09 eV on average (3.0% of their size, and 0.39 eV at most), and 12 vacancies' formation energies by 0.07 eV on average (2.3% of their size, and 0.29 eV at most). VASP in our DFT code's place moved 7 barriers by 0.01 eV on average (0.3% of their size, and 0.02 eV at most), and 4 vacancies' formation energies by 0.01 eV on average (0.3% of their size, and 0.02 eV at most). The search can miss a lower path or form. Of 53 routes that a test searched again, twice as hard and with other potentials, 4 ended with a saddle or a resting form over 0.1 eV lower, and 2 with one that much higher, by up to 23% of the barrier. ", "doubts": ["Some of these results are doubtful; see the notes after them."], "host": {"name": "CsCl-type RuSi", "structure": "CsCl type", "space_group": "Pm-3m (221)", "r²SCAN lattice constants, Å": [2.914, 2.914, 2.914], "r²SCAN bulk modulus, GPa": 279, "supercell": "108 sites, at least 12.36 Å from their images", "formation energy, eV per atom": {"r²SCAN": -0.65, "PBEsol": -0.71, "RPBE": -0.6, "optB86b-vdW": -0.59}, "r²SCAN mean Bader charges, e": {"Ru": -0.78, "Si": 0.78}, "r²SCAN chemical potentials, in eV from the pure elements'": {"Si-rich": {"Ru": -1.3, "Si": 0.0}}}, "values": {"migration barrier, eV": {"r²SCAN": 1.34, "PBEsol": 1.27, "RPBE": 1.13, "optB86b-vdW": 1.15}, "solution energy, eV": {"r²SCAN": 7.9, "PBEsol": 7.79, "RPBE": 7.14, "optB86b-vdW": 7.29}, "highest saddle over the guest's own element, eV": {"r²SCAN": 9.24, "PBEsol": 9.06, "RPBE": 8.27, "optB86b-vdW": 8.45}, "directions": "That barrier is for travel in all three dimensions.", "with the guest never resting on a host atom's site": {"lowest such form over the lowest of all, eV": {"r²SCAN": 0.84, "PBEsol": 0.83, "RPBE": 0.71, "optB86b-vdW": 0.75}, "migration barrier from that form, eV": {"r²SCAN": 0.5, "PBEsol": 0.44, "RPBE": 0.41, "optB86b-vdW": 0.4}}, "agreement": "r²SCAN, PBEsol, RPBE and optB86b-vdW put the migration barrier from 1.13 to 1.34 eV, a spread of 16% of r²SCAN's value."}, "rates": {"about": "Each is log₁₀ of a rate in s⁻¹, as ν exp(−E/kT) with that functional's energy. ν is 3.1 THz, the frequency in a sine-shaped well of the limiting hop's r²SCAN height, length and mass. That leaves out the entropy and the number of equivalent hops, which can add two or more decades, and an error of 0.1 eV is 0.75 decades at 400 °C.", "one interstitial's passages over the highest saddle": {"100 °C": {"r²SCAN": -5.6, "PBEsol": -4.6, "RPBE": -2.7, "optB86b-vdW": -3.1}, "400 °C": {"r²SCAN": 2.5, "PBEsol": 3.0, "RPBE": 4.1, "optB86b-vdW": 3.9}, "800 °C": {"r²SCAN": 6.2, "PBEsol": 6.5, "RPBE": 7.2, "optB86b-vdW": 7.1}}}, "the lowest form, in r²SCAN": {"form": "The guest is on a site of Ru, 0.01 Å from its centre. Empty or shared site: Ru (2.9 Å from the guest). An atom of Ru (3.1 Å from the guest) lies off the sites, 2.17 Å from an atom of Si. An atom of Ru (3.1 Å from the guest) lies off the sites, 2.17 Å from an atom of Si.", "guest's nearest atoms' distances, Å": {"Si": [2.51, 2.51, 2.52, 2.52, 2.53, 2.53, 2.55, 2.55], "Ru": [2.97, 3.0, 3.0, 3.0, 3.0, 3.11, 3.11]}, "guest's Bader charge, e": 0.08, "guest's Bader volume, Å³": 13.8, "guest's moment, μB": 0.0, "relaxation volume, Å³": 29.5, "atoms around the guest (x y z from it, Å)": "Si 1.61 -1.60 1.06; Si -1.61 1.60 1.07; Si 1.43 -1.43 -1.51; Si -1.43 1.43 -1.51; Si -1.46 -1.46 -1.46; Si 1.46 1.46 -1.46; Si -1.44 -1.44 1.52; Si 1.44 1.44 1.52; Ru 0.00 0.00 -2.97; Ru 0.00 -3.00 -0.03; Ru 3.00 0.00 -0.03; Ru 0.00 3.00 -0.03; Ru -3.00 0.00 -0.03; Ru 0.78 -0.78 2.91; Ru -0.78 0.78 2.91"}, "the highest saddle, in r²SCAN": {"on a hop in which": "the guest moves 1.08 Å and an atom of Ru moves 0.93 Å", "guest's nearest atoms' distances, Å": {"Si": [2.22, 2.35, 2.46, 2.81], "Ru": [2.25, 2.25, 2.82, 2.82]}, "guest's Bader charge, e": 0.0, "guest's Bader volume, Å³": 13.4, "guest's moment, μB": 0.0, "relaxation volume, Å³": 31.8, "atoms around the guest (x y z from it, Å)": "Si 1.74 0.00 1.39; Ru -0.63 1.94 -0.95; Ru -0.63 -1.94 -0.95; Si -2.20 0.00 0.83; Si 0.95 0.00 -2.28; Si -1.89 0.00 -2.09; Ru -0.47 -1.53 2.32; Ru -0.47 1.53 2.32; Ru 2.42 1.51 -0.64; Ru 2.42 -1.51 -0.64; Si 0.91 -2.99 0.77; Si 0.91 2.99 0.77"}, "path": {"about": "Energies here are r²SCAN's with the quicker settings, over form A, which is the lowest with the final ones. These hops can be repeated without end, and each round advances the guest by 1.68 Å along [1 1 1] on average.", "forms": {"A": {"energy, eV": 0.0, "form": "The guest is on a site of Ru, 0.01 Å from its centre. Empty or shared site: Ru (2.9 Å from the guest). An atom of Ru (3.1 Å from the guest) lies off the sites, 2.17 Å from an atom of Si. An atom of Ru (3.1 Å from the guest) lies off the sites, 2.17 Å from an atom of Si."}, "B": {"energy, eV": 0.14, "form": "The guest is on a site of Ru, 0.05 Å from its centre. Empty or shared site: Ru (4.1 Å from the guest). An atom of Ru (3.7 Å from the guest) lies off the sites, 2.16 Å from an atom of Si. An atom of Ru (4.8 Å from the guest) lies off the sites, 2.17 Å from an atom of Si."}, "C": {"energy, eV": 0.2, "form": "The guest is on a site of Ru, 0.01 Å from its centre. Empty or shared site: Ru (4.1 Å from the guest). An atom of Ru (4.3 Å from the guest) lies off the sites, 2.17 Å from an atom of Si. An atom of Ru (4.3 Å from the guest) lies off the sites, 2.17 Å from an atom of Si."}, "D": {"energy, eV": 0.33, "form": "The guest is on a site of Ru, 0.2 Å from its centre. Empty or shared site: Ru (3.1 Å from the guest). An atom of Ru (2.5 Å from the guest) lies off the sites, 2.17 Å from an atom of Si. An atom of Ru (3.9 Å from the guest) lies off the sites, 2.17 Å from an atom of Si."}, "E": {"energy, eV": 0.79, "form": "The guest is on a site of Ru, 0.62 Å from its centre. Empty or shared site: Si (3.1 Å from the guest). An atom of Ru (2.2 Å from the guest) lies off the sites, 2.14 Å from an atom of Si. An atom of Si (3.9 Å from the guest) lies off the sites, 2.14 Å from an atom of Ru."}, "F": {"energy, eV": 0.95, "form": "Empty or shared site: Ru (1.0 Å from the guest). An atom of Ru (2.2 Å from the guest) lies off the sites, 2.15 Å from an atom of Si."}, "G": {"energy, eV": 1.07, "form": "The guest lies off the sites, 1.28 Å from the nearest. Empty or shared sites: Si (1.3 Å from the guest), Ru (1.4 Å from the guest). An atom of Si (2.2 Å from the guest) lies off the sites, 2.18 Å from an atom of Ru. An atom of Ru (2.3 Å from the guest) lies off the sites, 2.22 Å from an atom of Si."}}, "hops": [{"from": "A", "to": "B", "in which": "an atom of Ru moves 1.33 Å", "top, eV": 0.49}, {"from": "B", "to": "C", "in which": "an atom of Ru moves 1.13 Å and an atom of Ru moves 1.1 Å", "top, eV": 0.94}, {"from": "C", "to": "B", "in which": "an atom of Ru moves 1.13 Å and an atom of Ru moves 1.1 Å", "top, eV": 0.94}, {"from": "B", "to": "A", "in which": "an atom of Ru moves 1.33 Å", "top, eV": 0.49}, {"from": "A", "to": "D", "in which": "an atom of Ru moves 1.11 Å and an atom of Ru moves 1.09 Å", "top, eV": 0.72}, {"from": "D", "to": "E", "in which": "an atom of Ru moves 1.06 Å", "top, eV": 0.98}, {"from": "E", "to": "F", "in which": "an atom of Ru moves 0.83 Å", "top, eV": 1.19}, {"from": "F", "to": "G", "in which": "the guest moves 1.08 Å and an atom of Ru moves 0.93 Å", "top, eV": 1.29}, {"from": "G", "to": "F", "in which": "the guest moves 0.54 Å and an atom of Si moves 0.51 Å", "top, eV": 1.1}, {"from": "F", "to": "E", "in which": "an atom of Ru moves 0.83 Å", "top, eV": 1.19}, {"from": "E", "to": "D", "in which": "an atom of Ru moves 1.06 Å", "top, eV": 0.98}, {"from": "D", "to": "A", "in which": "an atom of Ru moves 1.11 Å and an atom of Ru moves 1.09 Å", "top, eV": 0.72}]}, "notes_on_the_results": {"doubts": ["The search stopped with hops still untried that might give a lower path."]}, "run_times": ["r²SCAN relaxation of the perfect supercell, in our DFT code (108 atoms): 90 s on 16 vCPUs (Intel Xeon).", "r²SCAN single points at the full cutoff, on the fine mesh with a search for lower electronic states, and on the coarse mesh, in our DFT code, 8 runs (108 to 109 atoms): 24 to 42 s each on one H100.", "single points in PBEsol, RPBE, optB86b-vdW, in our DFT code, 2 runs (108 to 109 atoms): 11 to 44 s each on one H100.", "relaxations of a reference crystal or molecule in each functional, in our DFT code, 8 runs (1 to 8 atoms): 5 to 13 s each on 8 vCPUs (AMD EPYC).", "a search for forms and paths with the learned potential PET-OMat-S 1.0, which only proposes structures, 2 runs (109 atoms): 3,382 to 4,407 s each on 8 vCPUs (AMD EPYC, Intel Xeon).", "a stretch of the search for the lowest path, which is many r²SCAN relaxations and elastic bands, in our DFT code (109 atoms): 1,322 s on one H100."]}